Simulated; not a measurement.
{"formula": "TlWAsO6", "space_group": "Ima2", "property": "orbital make-up of the electronic states", "method": {"name": "r²SCAN, with Löwdin's projections of the states", "program": "our DFT code", "known_error": "In our tests on 61 crystals, our DFT code and VASP agreed within 0.05 eV on a centre and 1 point on a share nine times in ten, but another choice of orbitals often changes a share by 10 to 60% of itself, and typically moves a centre by 0.1 eV, or by 0.3 for an early metal's d and 0.7 for a metal's p."}, "notes": ["Our DFT code projects the states on free atoms' orbitals, made orthogonal by Löwdin's method, and our own script averages over energy, so counts and shares are approximate.", "A shell's centre is the mean energy of the middle 80% of its filled states, over all its element's atoms, and its marks are the means around their 10% and 90% points. Its count includes its share of the bonds, so a formally empty shell has one too.", "What a shell has below the lowest energy that is counted, as in the 2s bands of N, O and F, is left out, so its count can be short.", "Energies are from the valence-band top, and states are counted down to −12 eV, or −17 for Tl 6s and As 4s. A shell may have gaps between its marks, so its centre is a mean and needn't be a level. Weight in a distant band can pull a mark far out, and the centre too.", "The shares of the highest filled and the lowest empty state are means over any states that are degenerate with them. Those within 0.3 eV can differ, since a flatter band nearby can outweigh that state.", "The rest of the states lies in shells that aren't named, such as most elements' outer s, or in no orbital, as between the atoms. Most metals' empty p shells aren't projected on, so their neighbours' counts and shares take in part of that weight.", "These states are calculated without spin–orbit coupling, which would split Tl 6p and W 5d.", "The remaining notes are on the crystal's structure and ground state.", "The gap in r²SCAN is typically 20 to 30% too narrow, by our tests."], "values": {"filled_shells": {"Tl 6s": {"electrons_per_atom": 1.9, "centre_eV": -2.19, "lower_mark_eV": -4.7, "upper_mark_eV": -0.4}, "Tl 6p": {"electrons_per_atom": 0.4, "centre_eV": -2.68, "lower_mark_eV": -5.2, "upper_mark_eV": -0.8}, "W 5d": {"electrons_per_atom": 3.1, "centre_eV": -4.48, "lower_mark_eV": -6.8, "upper_mark_eV": -2.0}, "As 4s": {"electrons_per_atom": 0.6, "centre_eV": -9.84, "lower_mark_eV": -10.9, "upper_mark_eV": -6.0}, "As 4p": {"electrons_per_atom": 1.1, "centre_eV": -5.97, "lower_mark_eV": -7.8, "upper_mark_eV": -3.1}, "O 2p": {"electrons_per_atom": 4.9, "centre_eV": -2.69, "lower_mark_eV": -6.3, "upper_mark_eV": -0.5}}, "shares_within_0.3_eV_of_the_valence_band_top_percent": {"O 2p": 88, "Tl 6s": 8, "W 5d": 1, "Tl 6p": 1, "the rest": 2}, "shares_within_0.3_eV_of_the_conduction_band_bottom_percent": {"W 5d": 42, "O 2p": 32, "As 4s": 15, "Tl 6p": 1, "As 4p": 1, "the rest": 8}, "shares_of_the_highest_filled_state_percent": {"O 2p": 97, "Tl 6s": 1, "W 5d": 1, "the rest": 1}, "shares_of_the_lowest_empty_state_percent": {"O 2p": 36, "W 5d": 32, "As 4s": 20, "Tl 6p": 1, "the rest": 11}}, "structure": {"cell": {"a": 6.784, "b": 9.746, "c": 7.344}, "sites": [["Tl", "4b", 0.25, 0.145, 0], ["W", "4b", 0.25, 0.7371, 0.2088], ["As", "4a", 0, 0, 0.4287], ["O", "4b", 0.25, 0.0667, 0.4248], ["O", "4b", 0.25, 0.6717, 0.435], ["O", "8c", 0.0537, 0.6248, 0.1068], ["O", "8c", 0.0537, 0.6271, 0.7525]], "relaxed_in": "r²SCAN", "starting_structure": "a guess, made by putting other elements into another crystal's structure, and relaxing or resizing it with learned potentials"}, "ground_state": {"method": "r²SCAN", "program": "our DFT code", "energy_above_hull_meV_per_atom": 9, "magnetic_order": "none"}, "run_times": {"this_property": ["Our DFT code, r²SCAN single point with density of states (18 atoms, 5×5×5 k-mesh, 10×10×10 k-mesh for the density of states): 85 s on 16 vCPUs (Intel Xeon)."]}}